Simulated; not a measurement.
{"series": "Adsorption of the compounds MMe3 on α-cristobalite SiO₂(101) with 4.9 Cl per nm²", "what_changes": "the central atom M", "about": "These values are gathered from the members' own records, and the series may have further members that aren't given here. A pair of members is compared in the methods that have both. The methods disagree on it if two put it in opposite orders, each by more than any stated margin, and it's otherwise too close to tell if one is within that margin. Signs are counted likewise. A percentage is null where the mean size is within the margin. Agreement between methods doesn't show that they're right.", "quantities": [{"quantity": "adsorption energy, in eV", "methods_and_checks": ["Plane-wave PAW DFT, with one adsorbate in a periodic slab's cell. A learned potential proposed the poses, r²SCAN+rVV10 relaxed the best, and the other functionals took its lowest structure, which they relaxed again on metals and left as it was elsewhere, so another form may be lower in them. Each value is for the lowest structure found in which the adsorbate stays whole, counted from the clean slab and the free adsorbate, and is negative for binding. A member that reacted in every start, or in effect in its lowest structure, is missing. Reactions weren't searched for and no barrier was calculated, so a member with no remark on a lower product may be only metastable too. Members can also differ in their cell, as each one's coverage shows, and unlike surfaces in their slab's thickness and in how fully they're ended."], "members": [{"member": "AlMe3", "note": "0.6 per nm²; Al partly bonded to the surface's Cl at 2.81 Å; counted from the monomer, though its vapour can be largely dimers; the search also met a lower product of a reaction, at -1.48 eV in r²SCAN+rVV10; its class is unchecked against measurements", "r²SCAN+rVV10": -0.41, "rev-vdW-DF2": -0.34, "RPBE-D3": -0.31, "HSE06-D3": -0.47, "ωB97M-V": -0.46}, {"member": "GaMe3", "note": "0.6 per nm²; no bond to the surface; the search also met a lower product of a reaction, at -1.21 eV in r²SCAN+rVV10; its class is unchecked against measurements", "r²SCAN+rVV10": -0.39, "rev-vdW-DF2": -0.31, "RPBE-D3": -0.3, "HSE06-D3": -0.44, "ωB97M-V": -0.43}, {"member": "InMe3", "note": "0.6 per nm²; no bond to the surface; its class is unchecked against measurements", "r²SCAN+rVV10": -0.46, "rev-vdW-DF2": -0.37, "RPBE-D3": -0.44, "HSE06-D3": -0.52, "ωB97M-V": -0.51}], "agreement": {"margin": 0.05, "all methods": {"on_each_member's_sign": {"agree": 3, "disagree": 0}, "on_each_pair's_order": {"agree": 1, "disagree": 0, "too_close_to_tell": 2}}, "rev-vdW-DF2 against r²SCAN+rVV10": {"on_each_member's_sign": {"agree": 3, "disagree": 0}, "on_each_pair's_order": {"agree": 1, "disagree": 0, "too_close_to_tell": 2}, "mean_difference": 0.08, "mean_absolute_difference_as_percent_of_the_mean_size": 19.0, "mean_absolute_difference_in_changes_between_members_as_percent_of_their_mean_size": null}, "RPBE-D3 against r²SCAN+rVV10": {"on_each_member's_sign": {"agree": 3, "disagree": 0}, "on_each_pair's_order": {"agree": 1, "disagree": 0, "too_close_to_tell": 2}, "mean_difference": 0.07, "mean_absolute_difference_as_percent_of_the_mean_size": 16.7, "mean_absolute_difference_in_changes_between_members_as_percent_of_their_mean_size": null}, "HSE06-D3 against r²SCAN+rVV10": {"on_each_member's_sign": {"agree": 3, "disagree": 0}, "on_each_pair's_order": {"agree": 1, "disagree": 0, "too_close_to_tell": 2}, "mean_difference": -0.0567, "mean_absolute_difference_as_percent_of_the_mean_size": 13.5, "mean_absolute_difference_in_changes_between_members_as_percent_of_their_mean_size": null}, "ωB97M-V against r²SCAN+rVV10": {"on_each_member's_sign": {"agree": 3, "disagree": 0}, "on_each_pair's_order": {"agree": 1, "disagree": 0, "too_close_to_tell": 2}, "mean_difference": -0.0467, "mean_absolute_difference_as_percent_of_the_mean_size": 11.1, "mean_absolute_difference_in_changes_between_members_as_percent_of_their_mean_size": null}}}]}